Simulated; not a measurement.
{"formula": "Sc2Ni3In5", "space_group": "Cmc2_1", "property": "Bader charges", "method": {"name": "r²SCAN, with Bader's analysis of the density", "program": "our DFT code", "known_error": "In our tests on over 100 crystals, our DFT code's and VASP's mean charges of an element differed by 0.01 e in the median, and by about 0.3 e at most, in perchlorates, where our DFT code's match a calculation with all the electrons."}, "notes": ["Sites are numbered by element in the order of the structure's list, and are given only where an element's atoms differ by 0.05 e or more.", "A Bader charge is not an oxidation state: in a salt it's usually smaller, and in an alloy it also counts how the atoms share the space.", "Our own script averages the atoms' charges, and gives any maximum of the density on a bond between two like atoms of a non-metal or metalloid to those atoms.", "Electrons between the atoms, as in an electride, count as an atom's unless the density has a maximum there."], "structure": {"cell": {"a": 4.269, "b": 25.625, "c": 6.765}, "sites": [["Sc", "4a", 0, 0.0229, 0], ["Sc", "4a", 0, 0.3286, 0.0746], ["Ni", "4a", 0, 0.1083, 0.7537], ["Ni", "4a", 0, 0.2753, 0.582], ["Ni", "4a", 0, 0.456, 0.7741], ["In", "4a", 0, 0.0951, 0.3696], ["In", "4a", 0, 0.2058, 0.8633], ["In", "4a", 0, 0.2098, 0.2922], ["In", "4a", 0, 0.3771, 0.5236], ["In", "4a", 0, 0.4487, 0.1705]], "relaxed_in": "r²SCAN", "starting_structure": "a guess, made by putting other elements into a known structure and scaling its cell"}, "values": {"mean_charges_e": {"Sc": 1.52, "Ni": -0.85, "In": -0.1}, "charges_of_unlike_sites_e": {"Sc1": 1.55, "Sc2": 1.49, "Ni1": -0.92, "Ni2": -0.68, "Ni3": -0.93, "In1": -0.19, "In2": -0.05, "In3": -0.17, "In4": 0.16, "In5": -0.25}, "mean_basin_volumes_Å3": {"Sc": 12.4, "Ni": 17.4, "In": 21.6}}, "ground_state": {"method": "r²SCAN", "program": "our DFT code", "energy_above_hull_meV_per_atom": 52, "magnetic_order": "none"}, "run_times": {"this_property": ["Our DFT code, r²SCAN single point with Bader charges (20 atoms, 336 k-points): 2.0 min on 16 vCPUs (Intel Xeon)."]}}